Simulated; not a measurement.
{"formula": "Cu11Ga9", "space_group": "P2/m", "property": "Bader charges", "method": {"name": "r²SCAN, with Bader's analysis of the density", "program": "our DFT code", "known_error": "In our tests on over 100 crystals, our DFT code's and VASP's mean charges of an element differed by 0.01 e in the median, and by about 0.3 e at most, in perchlorates, where our DFT code's match a calculation with all the electrons."}, "notes": ["Sites are numbered by element in the order of the structure's list, and are given only where an element's atoms differ by 0.05 e or more.", "A Bader charge is not an oxidation state: in a salt it's usually smaller, and in an alloy it also counts how the atoms share the space.", "Our own script averages the atoms' charges, and gives any maximum of the density on a bond between two like atoms of a non-metal or metalloid to those atoms.", "Electrons between the atoms, as in an electride, count as an atom's unless the density has a maximum there."], "structure": {"cell": {"a": 6.878, "b": 4.043, "c": 9.837, "beta": 90.45}, "sites": [["Cu", "1a", 0, 0, 0], ["Cu", "1c", 0, 0, 0.5], ["Cu", "1e", 0.5, 0.5, 0], ["Cu", "2m", 0.024, 0, 0.7552], ["Cu", "2m", 0.3404, 0, 0.6082], ["Cu", "2n", 0.1611, 0.5, 0.8889], ["Cu", "2n", 0.4848, 0.5, 0.7461], ["Ga", "1h", 0.5, 0.5, 0.5], ["Ga", "2m", 0.3034, 0, 0.3375], ["Ga", "2m", 0.3651, 0, 0.8846], ["Ga", "2n", 0.1225, 0.5, 0.6195], ["Ga", "2n", 0.1888, 0.5, 0.1482]], "relaxed_in": "r²SCAN", "starting_structure": "a guess, made by putting other elements into another crystal's structure, and relaxing or resizing it with learned potentials"}, "values": {"mean_charges_e": {"Cu": -0.19, "Ga": 0.23}, "charges_of_unlike_sites_e": {"Cu1": -0.05, "Cu2": -0.19, "Cu3": -0.2, "Cu4": -0.21, "Cu5": -0.2, "Cu6": -0.18, "Cu7": -0.23, "Ga1": 0.12, "Ga2": 0.22, "Ga3": 0.25, "Ga4": 0.25, "Ga5": 0.27}, "mean_basin_volumes_Å3": {"Cu": 12.7, "Ga": 14.9}}, "ground_state": {"method": "r²SCAN", "program": "our DFT code", "energy_above_hull_meV_per_atom": 4, "magnetic_order": "none"}, "run_times": {"this_property": ["Our DFT code, r²SCAN single point with Bader charges (20 atoms, 336 k-points): 30 s on 16 vCPUs (AMD EPYC)."]}}